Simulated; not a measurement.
{"material": "P-3m1 Ag₂F(01-11) on Fm-3m ZrO₂(111)", "family": "metals on semiconductors and insulators", "design": {"substrate": "ZrO2 Fm-3m", "film": "Ag2F", "fit": 1}, "method": "One abrupt interface between two stoichiometric slabs in vacuum, at 0 K, with the film strained to the substrate. Indices are on the axes of each space group's standard setting. Each crystal was relaxed beforehand in r²SCAN+rVV10 in VASP. The learned potential PET-MAD ranked its faces and endings, and with D3 chose the arrangement, and but for magnetic metals and some other magnets set the film's thinning and inner displacements and each slab's far face, which DFT holds as they are. r²SCAN+rVV10 in our DFT code (PAW, 480 eV, dipole correction) relaxed up to 6 Å on each side of the interface, and the same atoms of each slab alone, for up to three pairs of endings. The values are those of the pair with the highest work of separation less the cost of its two cuts, which is the potential's less what the bare slabs gain in DFT. Band edges are those of the unstrained bulk crystals in HSE06, plus any spin–orbit shift from r²SCAN in VASP, lined up by the atoms' potentials in each slab's middle, and followed to the interface along any field there.", "check_against_measurements": {"summary": "The barriers were compared with published measurements on 249 pairs, whatever face was measured and with a pair's two barriers related by its measured gap, and were 0.45 eV off for electrons and 0.53 for holes (root mean square), with the largest misses on wide gaps. Their differences between two substrates under one metal beat predicting none, though for electrons only narrowly without the gaps of over 5 eV, but those between two metals on one substrate didn't: they were 0.44 eV off against 0.38, though 70% of those measured at 0.2 eV or more had the right sign. The works were compared with those of 62 pairs, mostly from liquid drops on ceramics or glass and then raised by 28% (the median by which the solid metals' calculated surface energies exceed their liquids' measured surface tensions), and were 0.76 J/m² too high on average, most of all on nitrides, SiC and diamond, and their differences were worse than predicting none (1.04 against 0.54 J/m²). The dipole is unchecked. Where two metals' barriers were calculated to differ by 0.65 eV or more, the measured difference was typically a third of that, so a ranking of metals is the calculation's, and may not hold in real contacts. The 25 electron barriers that were calculated at 0.6 eV or less, with 1.5 eV or more for holes, were 0.5 eV too low on average. About a fifth of the library was added after this comparison: most of its magnets, ordered alloys and semimetals, every crystal of over 24 atoms, and those with Pr, Nd or a noble gas. Eleven electron barriers with those metals, seven of them Cr's, were then 0.77 eV off, or 0.43 without Cr on BN, which was 2.2 eV too low. Three more were stopped unfinished.", "properties": {"electron barrier": {"bar": "missed, with an error in a change of substrate of 0.63 eV, against a bar of 0.40 and 1.31 for predicting no change", "least_change_taken_as_resolved": "0.65 eV"}, "hole barrier": {"bar": "missed, with an error in a change of substrate of 0.80 eV, against a bar of 0.40 and 1.71 for predicting no change", "least_change_taken_as_resolved": "0.8 eV"}}, "failed": {"a barrier's change between two metals on one substrate": "an error of 0.44 eV, against a bar of 0.40 and 0.38 for predicting no change", "work of separation": "an error in a change of 1.04 J/m², against a bar of 0.45 and 0.54 for predicting no change"}}, "known_limit": "Against measurements of liquid metals on crystals with a gap, this method's works of separation did worse than predicting no change. They are those of ideal, clean faces, and can be many times the measured ones, above all on diamond, SiC and nitrides. Our DFT code often warns that a k-mesh, which is shifted off Γ, lacks the crystal's symmetry. For 107 bulk crystals with that warning, the HSE06 gaps were within 0.1 eV of VASP's. Its effect on the slabs is untested.", "warnings": ["Nothing tests how far the two crystals would react in time, or whether this interface could be grown. Other faces, endings or oxygen contents can give very different values."], "caution": "Some of these results are doubtful; see the notes after them.", "substrate": {"formula": "ZrO2", "space_group": "Fm-3m", "lattice_lengths_A": [5.081, 5.081, 5.081], "face": "(111)", "cells_in_the_ending": 1, "outer_planes_before_relaxing": "O, Zr at 0.7 Å, O at 1.5 Å, O at 2.9 Å", "on_the_relaxed_bare_face": "each element's outermost atom lies at a depth of 0.0 Å for O and 0.8 Å for Zr", "hse06_gap_eV": 5.0, "r2scan_rvv10_gap_without_spin_orbit_coupling_eV": 3.89, "spin_orbit_coupling_included": true, "bare_ionisation_energy_eV": 7.88, "bare_electron_affinity_eV": 2.89}, "film": {"formula": "Ag2F", "space_group": "P-3m1", "lattice_lengths_A": [2.97, 2.97, 5.714], "face": "(01-11)", "cells_in_the_ending": 1, "outer_planes_before_relaxing": "Ag₂F, Ag₂F at 2.4 Å", "on_the_relaxed_bare_face": "each element's outermost atom lies at a depth of 0.0 Å for F and 0.1 Å for Ag", "note": "The lattice lengths are the unstrained crystal's, and the bare levels the strained film's.", "bare_work_function_eV": 4.68}, "fit": "4 cells of Ag₂F(01-11) on 7 of ZrO₂(111), with [2-1-10] along [1-21], in 78.2 Å² and 207 atoms; the film is strained by +4.8% and +0.3% in the plane and −2.2% along its normal", "values": {"electron_barrier_eV": 2.16, "hole_barrier_eV": 2.83, "work_of_separation_J_per_m2": 1.16, "shortest_distance_across_A": 2.07, "interface_dipole_eV": -0.37}, "standard_errors": {}, "definitions": {"electron_barrier_eV": "The substrate's conduction edge less the Fermi level.", "hole_barrier_eV": "The Fermi level less the substrate's valence edge.", "work_of_separation_J_per_m2": "The energy to part the interface into two relaxed slabs, with the film still strained.", "shortest_distance_across_A": "The shortest distance between an atom of the substrate and one of the film.", "interface_dipole_eV": "How far joining raises the film's levels against the substrate's, from where a common vacuum level puts them."}, "search": ["the learned potential PET-MAD, with D3's dispersion, relaxed 32 placings, and has a work of separation of 1.22 J/m² for this one", "ZrO₂ ends, before relaxing and in one cell of its face, in O, Zr at 0.7 Å, O at 1.5 Å, O at 2.9 Å", "Ag₂F ends, before relaxing and in one cell of its face, in Ag₂F, Ag₂F at 2.4 Å"], "other_endings": [], "bonding": "shortest distance across 2.07 Å (F–Zr, the film's atom first); contacts within 1.17 times their covalent radii and 0.7 Å of both atoms' shortest: F–Zr 3.8 per nm² at 2.07–2.20 Å, Ag–O 6.4 per nm² at 2.24–2.44 Å, Ag–Zr 2.6 per nm² at 3.28–3.55 Å", "structure": {"cell_A": [[0.0, 6.223, 0.0], [-12.574, -3.111, 0.0], [0.0, 0.0, 44.8]], "symbols": "O Zr O O Zr O O Zr O O Zr O O Zr O O Zr O O Zr O O Zr O O Zr O O Zr O O Zr O O Zr O O Zr O O Zr O O Zr O O Zr O O Zr O O Zr O O Zr O O Zr O O Zr O O Zr O O Zr O O Zr O O Zr O O Zr O O Zr O O Zr O O Zr O O Zr O O Zr O O Zr O O Zr O O Zr O O Zr O O Zr O O Zr O O Zr O O Zr O O Zr O O Zr O O Zr O O Zr O O Zr O O Zr O O Zr O O Zr O O Zr O O Zr O Ag F Ag Ag F Ag Ag F Ag Ag F Ag Ag F Ag Ag F Ag Ag F Ag Ag F Ag Ag F Ag Ag F Ag Ag F Ag Ag F Ag Ag F Ag Ag F Ag Ag F Ag Ag F Ag Ag F Ag Ag F Ag Ag F Ag Ag F Ag", "substrate_atoms": 147, "positions_from_the_learned_potential_A": [[-10.77, 2.07, 7.04], [-10.78, -0.01, 7.84], [-8.98, 1.04, 8.58], [-10.78, -0.0, 9.99], [-8.99, 1.03, 10.73], [-10.78, 2.07, 11.46], [-8.98, 1.04, 12.93], [-10.78, 2.07, 13.66], [-10.78, -0.0, 14.4], [-10.78, 2.07, 15.86], [-10.78, -0.0, 16.6], [-8.98, 1.04, 17.33], [-10.78, -0.0, 18.8], [-8.98, 1.04, 19.53], [-10.78, 2.07, 20.26], [-8.9, 1.05, 21.76], [-10.78, 2.04, 22.44], [-10.79, -0.02, 22.96], [-10.76, 1.86, 24.62], [-10.77, -0.03, 25.56], [-8.8, 1.09, 26.2], [-7.18, 2.07, 7.04], [-7.19, -0.01, 7.84], [-5.39, 1.04, 8.58], [-7.18, -0.0, 9.99], [-5.39, 1.03, 10.73], [-7.18, 2.07, 11.46], [-5.39, 1.04, 12.93], [-7.19, 2.07, 13.66], [-7.19, -0.0, 14.4], [-7.19, 2.07, 15.86], [-7.19, -0.0, 16.6], [-5.39, 1.04, 17.33], [-7.19, -0.0, 18.8], [-5.39, 1.04, 19.53], [-7.19, 2.07, 20.26], [-5.43, 1.01, 21.72], [-7.16, 2.1, 22.41], [-7.13, -0.1, 23.3], [-7.21, 2.12, 24.55], [-7.23, -0.05, 25.35], [-5.59, 0.94, 26.13], [-8.98, -1.04, 7.04], [-8.98, 3.1, 7.84], [-7.18, 4.15, 8.58], [-8.98, 3.11, 9.99], [-7.19, 4.15, 10.73], [-8.98, -1.04, 11.46], [-7.19, 4.15, 12.93], [-8.98, -1.04, 13.66], [-8.98, 3.11, 14.4], [-8.98, -1.04, 15.86], [-8.98, 3.11, 16.6], [-7.19, 4.15, 17.33], [-8.98, 3.11, 18.8], [-7.19, 4.15, 19.53], [-8.98, -1.04, 20.26], [-7.17, 4.13, 21.75], [-9.04, -1.04, 22.44], [-9.05, 3.14, 23.22], [-9.15, -0.99, 24.64], [-9.08, 3.07, 25.3], [-7.43, 4.16, 26.18], [-3.59, 2.07, 7.04], [-3.59, -0.01, 7.84], [-1.79, 1.04, 8.58], [-3.59, -0.0, 9.99], [-1.8, 1.03, 10.73], [-3.59, 2.07, 11.46], [-1.8, 1.04, 12.93], [-3.59, 2.07, 13.66], [-3.59, 0.0, 14.4], [-3.59, 2.07, 15.86], [-3.59, -0.0, 16.6], [-1.8, 1.04, 17.33], [-3.59, -0.0, 18.8], [-1.8, 1.04, 19.53], [-3.59, 2.07, 20.26], [-1.81, 0.99, 21.74], [-3.59, 2.06, 22.49], [-3.7, 0.16, 23.35], [-3.63, 2.26, 24.96], [-3.58, 0.04, 25.62], [-1.64, 1.09, 26.18], [-5.39, -1.04, 7.04], [-5.39, 3.1, 7.84], [-3.59, 4.15, 8.58], [-5.39, 3.11, 9.99], [-3.6, 4.15, 10.73], [-5.39, -1.04, 11.46], [-3.59, 4.15, 12.93], [-5.39, -1.04, 13.66], [-5.39, 3.11, 14.4], [-5.39, -1.04, 15.86], [-5.39, 3.11, 16.6], [-3.59, 4.15, 17.33], [-5.39, 3.11, 18.8], [-3.59, 4.15, 19.53], [-5.39, -1.04, 20.26], [-3.56, 4.23, 21.78], [-5.36, -1.03, 22.51], [-5.34, 3.08, 23.17], [-5.24, -1.21, 24.83], [-5.54, 3.0, 25.37], [-2.92, 4.52, 26.53], [-12.57, -1.04, 7.04], [-0.0, 6.21, 7.84], [-10.78, -2.08, 8.58], [-12.57, 3.11, 9.99], [-10.78, -2.08, 10.73], [-12.57, -1.04, 11.46], [-10.78, -2.07, 12.93], [0.0, 2.07, 13.66], [-0.0, 0.0, 14.4], [0.0, 2.07, 15.86], [-0.0, 0.0, 16.6], [-10.78, -2.07, 17.33], [-0.0, 0.0, 18.8], [-10.78, -2.07, 19.53], [0.0, 2.07, 20.26], [-10.77, -2.12, 21.67], [-12.54, -1.01, 22.46], [-12.47, -3.01, 23.25], [-12.47, -0.86, 24.69], [-12.57, -3.1, 25.33], [-10.84, -2.29, 26.14], [-1.79, 5.19, 7.04], [-1.8, 3.1, 7.84], [-12.57, 1.04, 8.58], [-1.8, 3.11, 9.99], [-0.0, 4.15, 10.73], [-1.8, 5.18, 11.46], [-0.0, 4.15, 12.93], [-1.8, 5.19, 13.66], [-1.8, 3.11, 14.4], [-1.8, 5.19, 15.86], [-1.8, 3.11, 16.6], [-0.0, 4.15, 17.33], [-1.8, 3.11, 18.8], [0.0, 4.15, 19.53], [-1.8, 5.19, 20.26], [-0.08, 4.22, 21.77], [-1.81, 5.23, 22.43], [-1.83, 3.01, 23.24], [-1.78, 5.23, 24.51], [-1.75, 3.24, 25.36], [-0.01, 4.3, 26.29], [-9.79, -0.94, 37.65], [-7.85, 0.63, 37.76], [-5.91, -0.95, 37.52], [-8.81, 0.62, 35.4], [-6.92, -0.93, 35.29], [-4.92, 0.6, 35.25], [-7.76, -0.9, 33.1], [-5.82, 0.61, 33.03], [-3.86, 5.22, 32.96], [-6.82, 0.57, 30.85], [-4.62, -1.14, 30.57], [-9.16, -0.93, 30.68], [-5.82, -0.74, 28.5], [-5.09, 3.5, 27.35], [-8.41, 0.66, 28.44], [-3.5, 0.61, 37.65], [-1.57, 2.19, 37.76], [-12.2, -2.5, 37.52], [-2.53, 2.17, 35.4], [-0.63, 0.62, 35.29], [-11.21, -0.96, 35.25], [-1.48, 0.65, 33.1], [-12.1, -0.95, 33.03], [-10.15, 3.67, 32.96], [-0.43, 2.12, 30.81], [-11.05, -2.35, 30.75], [-2.85, 0.52, 30.69], [-11.95, -2.57, 28.49], [-9.93, 2.57, 28.46], [-1.84, 1.86, 28.41], [-9.79, 2.17, 37.65], [-7.85, 3.74, 37.76], [-5.91, 2.16, 37.52], [-8.81, 3.73, 35.4], [-6.92, 2.18, 35.29], [-4.92, 3.71, 35.25], [-7.76, 2.21, 33.1], [-5.82, 3.72, 33.03], [-3.86, 2.11, 32.96], [-6.71, 3.79, 30.82], [-4.68, 2.04, 30.64], [-9.09, 2.27, 30.68], [-6.04, 2.0, 28.68], [-3.77, 0.51, 27.79], [-8.11, 4.01, 28.42], [-3.5, 3.73, 37.65], [-1.57, 5.3, 37.76], [-12.2, 0.61, 37.52], [-2.53, 5.28, 35.4], [-0.63, 3.73, 35.29], [-11.21, 2.15, 35.25], [-1.48, 3.76, 33.1], [-12.1, 2.16, 33.03], [-10.15, 0.56, 32.96], [-0.47, 5.31, 30.81], [-10.96, 0.7, 30.65], [-2.78, 3.55, 30.64], [-12.35, 0.66, 28.63], [-10.53, -0.26, 27.62], [-2.05, 5.13, 28.47]], "relaxed_positions_A": [[-10.77, 2.07, 7.04], [-10.78, -0.01, 7.84], [-8.98, 1.04, 8.58], [-10.78, -0.0, 9.99], [-8.99, 1.03, 10.73], [-10.78, 2.07, 11.46], [-8.98, 1.04, 12.93], [-10.78, 2.07, 13.66], [-10.78, 0.0, 14.4], [-10.78, 2.07, 15.86], [-10.78, 0.0, 16.6], [-8.98, 1.04, 17.33], [-10.78, 0.0, 18.8], [-8.98, 1.04, 19.53], [-10.78, 2.07, 20.26], [-8.89, 1.06, 21.76], [-10.78, 2.05, 22.45], [-10.79, -0.02, 22.87], [-10.76, 1.83, 24.62], [-10.77, -0.03, 25.64], [-8.81, 1.09, 26.22], [-7.18, 2.07, 7.04], [-7.19, -0.01, 7.84], [-5.39, 1.04, 8.58], [-7.18, -0.0, 9.99], [-5.39, 1.03, 10.73], [-7.18, 2.07, 11.46], [-5.39, 1.04, 12.93], [-7.19, 2.07, 13.66], [-7.19, 0.0, 14.4], [-7.19, 2.07, 15.86], [-7.19, 0.0, 16.6], [-5.39, 1.04, 17.33], [-7.19, 0.0, 18.8], [-5.39, 1.04, 19.53], [-7.19, 2.07, 20.26], [-5.43, 1.0, 21.72], [-7.16, 2.1, 22.42], [-7.14, -0.11, 23.31], [-7.23, 2.11, 24.55], [-7.24, -0.05, 25.36], [-5.58, 0.94, 26.09], [-8.98, -1.04, 7.04], [-8.98, 3.1, 7.84], [-7.18, 4.15, 8.58], [-8.98, 3.11, 9.99], [-7.19, 4.15, 10.73], [-8.98, -1.04, 11.46], [-7.19, 4.15, 12.93], [-8.98, -1.04, 13.66], [-8.98, 3.11, 14.4], [-8.98, -1.04, 15.86], [-8.98, 3.11, 16.6], [-7.19, 4.15, 17.33], [-8.98, 3.11, 18.8], [-7.19, 4.15, 19.53], [-8.98, -1.04, 20.26], [-7.18, 4.12, 21.74], [-9.04, -1.04, 22.45], [-9.05, 3.16, 23.23], [-9.18, -0.96, 24.64], [-9.09, 3.06, 25.32], [-7.44, 4.15, 26.17], [-3.59, 2.07, 7.04], [-3.59, -0.01, 7.84], [-1.79, 1.04, 8.58], [-3.59, -0.0, 9.99], [-1.8, 1.03, 10.73], [-3.59, 2.07, 11.46], [-1.8, 1.04, 12.93], [-3.59, 2.07, 13.66], [-3.59, 0.0, 14.4], [-3.59, 2.07, 15.86], [-3.59, 0.0, 16.6], [-1.8, 1.04, 17.33], [-3.59, 0.0, 18.8], [-1.8, 1.04, 19.53], [-3.59, 2.07, 20.26], [-1.81, 0.99, 21.73], [-3.59, 2.07, 22.52], [-3.69, 0.16, 23.36], [-3.63, 2.28, 24.94], [-3.58, 0.04, 25.63], [-1.64, 1.09, 26.15], [-5.39, -1.04, 7.04], [-5.39, 3.1, 7.84], [-3.59, 4.15, 8.58], [-5.39, 3.11, 9.99], [-3.6, 4.15, 10.73], [-5.39, -1.04, 11.46], [-3.59, 4.15, 12.93], [-5.39, -1.04, 13.66], [-5.39, 3.11, 14.4], [-5.39, -1.04, 15.86], [-5.39, 3.11, 16.6], [-3.59, 4.15, 17.33], [-5.39, 3.11, 18.8], [-3.59, 4.15, 19.53], [-5.39, -1.04, 20.26], [-3.56, 4.23, 21.79], [-5.35, -1.03, 22.54], [-5.36, 3.07, 23.17], [-5.24, -1.22, 24.81], [-5.56, 3.0, 25.38], [-2.92, 4.53, 26.54], [-12.57, -1.04, 7.04], [-0.0, 6.21, 7.84], [-10.78, -2.08, 8.58], [-12.57, 3.11, 9.99], [-10.78, -2.08, 10.73], [-12.57, -1.04, 11.46], [-10.78, -2.07, 12.93], [0.0, 2.07, 13.66], [0.0, 0.0, 14.4], [0.0, 2.07, 15.86], [0.0, 0.0, 16.6], [-10.78, -2.07, 17.33], [0.0, 0.0, 18.8], [-10.78, -2.07, 19.53], [0.0, 2.07, 20.26], [-10.77, -2.14, 21.67], [-12.54, -1.0, 22.48], [-12.48, -3.0, 23.27], [-12.45, -0.82, 24.68], [-12.58, -3.11, 25.35], [-10.85, -2.28, 26.13], [-1.79, 5.19, 7.04], [-1.8, 3.1, 7.84], [-12.57, 1.04, 8.58], [-1.8, 3.11, 9.99], [-0.0, 4.15, 10.73], [-1.8, 5.18, 11.46], [0.0, 4.15, 12.93], [-1.8, 5.19, 13.66], [-1.8, 3.11, 14.4], [-1.8, 5.19, 15.86], [-1.8, 3.11, 16.6], [0.0, 4.15, 17.33], [-1.8, 3.11, 18.8], [0.0, 4.15, 19.53], [-1.8, 5.19, 20.26], [-0.09, 4.23, 21.77], [-1.81, 5.23, 22.44], [-1.83, 3.0, 23.24], [-1.76, 5.21, 24.51], [-1.75, 3.24, 25.37], [-0.01, 4.31, 26.32], [-9.74, -0.95, 37.68], [-7.8, 0.62, 37.79], [-5.86, -0.96, 37.56], [-8.76, 0.61, 35.44], [-6.87, -0.94, 35.33], [-4.87, 0.59, 35.28], [-7.71, -0.91, 33.13], [-5.77, 0.6, 33.07], [-3.81, 5.22, 33.0], [-6.81, 0.58, 30.88], [-4.61, -1.14, 30.57], [-9.1, -0.96, 30.73], [-5.84, -0.73, 28.55], [-5.1, 3.48, 27.34], [-8.38, 0.65, 28.46], [-3.45, 0.61, 37.68], [-1.51, 2.18, 37.79], [-12.15, -2.51, 37.56], [-2.47, 2.16, 35.44], [-0.58, 0.62, 35.33], [-11.16, -0.97, 35.28], [-1.43, 0.64, 33.13], [-12.05, -0.96, 33.07], [-10.1, 3.66, 33.0], [-0.41, 2.09, 30.84], [-11.02, -2.41, 30.78], [-2.81, 0.51, 30.75], [-11.97, -2.63, 28.54], [-9.93, 2.56, 28.4], [-1.83, 1.84, 28.45], [-9.74, 2.16, 37.68], [-7.8, 3.73, 37.79], [-5.86, 2.15, 37.56], [-8.76, 3.72, 35.44], [-6.87, 2.17, 35.33], [-4.87, 3.7, 35.28], [-7.71, 2.2, 33.13], [-5.77, 3.71, 33.07], [-3.81, 2.1, 33.0], [-6.69, 3.77, 30.85], [-4.64, 2.07, 30.65], [-9.05, 2.27, 30.71], [-6.04, 2.01, 28.72], [-3.77, 0.52, 27.76], [-8.1, 3.99, 28.45], [-3.45, 3.72, 37.68], [-1.51, 5.29, 37.79], [-12.15, 0.6, 37.56], [-2.47, 5.27, 35.44], [-0.58, 3.73, 35.33], [-11.16, 2.14, 35.28], [-1.43, 3.75, 33.13], [-12.05, 2.15, 33.07], [-10.1, 0.55, 33.0], [-0.45, 5.29, 30.85], [-10.9, 0.66, 30.67], [-2.72, 3.56, 30.68], [-12.37, 0.62, 28.68], [-10.52, -0.28, 27.67], [-2.03, 5.14, 28.51]], "largest_force_eV_per_A": 0.074}, "notes_on_the_results": {"warnings": ["The joined cell has rearranged, moving an atom of F in Ag₂F by 1.9 Å, and another search could end elsewhere.", "The crystals have begun to react or mix, and the values include that. These atoms have lost at least half of their shortest bonds to their own crystal, and are bonded to the other: 1 F of Ag₂F (from Ag to Zr)."]}, "run_times": ["structure search with the learned potential PET-MAD and D3 (207 atoms): 609 s on 16 vCPUs (Intel Xeon).", "r²SCAN+rVV10 potentials and edges of a bulk crystal in our DFT code (3 atoms): 3 s on 16 vCPUs (AMD EPYC).", "HSE06 band edges of a bulk crystal in our DFT code (3 atoms): 7 s on 16 vCPUs (Intel Xeon).", "r²SCAN+rVV10 relaxation of a slab in our DFT code, 3 runs (60 to 207 atoms): 92 to 852 s each on 16 vCPUs (AMD EPYC, Intel Xeon).", "r²SCAN+rVV10 single point of a slab in our DFT code (207 atoms): 541 s on 60 vCPUs (Intel Xeon).", "r²SCAN+rVV10 single point of a slab in our DFT code, 2 runs (60 to 147 atoms): 92 to 517 s each on 16 vCPUs (Intel Xeon)."]}